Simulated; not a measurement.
{"series": "Substitutional Re at the basal ⟨a⟩ edge dislocation in hcp elements", "what_changes": "the host", "about": "These values are gathered from the members' own records, and the series may have further members that aren't given here. A pair of members is compared in the methods that have both. The methods disagree on it if two put it in opposite orders, each by more than any stated margin, and it's otherwise too close to tell if one is within that margin. Signs are counted likewise. A percentage is null where the mean size is within the margin. Agreement between methods doesn't show that they're right.", "quantities": [{"quantity": "the binding energy at the best place found, in eV (positive for attraction)", "methods_and_checks": ["Plane-wave PAW DFT, on periodic arrays of dislocations 1 to 4 nm apart. PBEsol relaxed the structures, or RPBE those of Fe, Co and Ni, and the other methods are single points. This kind of calculation narrowly missed its check against measurements. r²SCAN gave 9 of 13 bindings within a factor of 1.5 (median error 18%), while H in Al, N in Fe, O in Ta and Ag in Al were 36 to 70% too weak. Differences between like cases had 13 of 16 signs right, but a median error of 53%, where 50% was allowed. That covers only the hosts Al, Fe, Ni, Cu, Ag, Ta and W."], "members": [{"member": "Co", "note": "Its record lists doubts.", "RPBE": 0.07}, {"member": "Ru", "PBEsol": 0.14, "r²SCAN": 0.14, "RPBE": 0.11}]}]}